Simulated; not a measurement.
{"formula": "YPdIn6", "space_group": "P4/mmm", "property": "plasma frequency and Fermi velocity", "method": {"name": "r²SCAN", "program": "The DFT code and BoltzTraP2 26.3.1", "known_error": "In our tests on 28 metals, its plasma frequencies missed the measured ones by 13% in the median and were mostly too high, most of all in the magnets Fe and FeSn, at 1.7 and 2.6 times the measured."}, "notes": ["BoltzTraP2 interpolated the bands from 660 irreducible k-points. The sums over the Fermi surface are at 300 K, without spin–orbit coupling. The plasma frequency is Drude's, unscreened. All electrons are taken to have one mean free path λ, which isn't calculated. Correlations that make electrons heavier are left out."], "values": {"plasma_frequency_eV": 4.44, "rms_fermi_velocity_1e5_m_per_s": 7.71, "resistivity_times_mean_free_path_1e-16_ohm_m2": 21.1, "lowest_plasma_frequency_eV": 3.93, "highest_plasma_frequency_eV": 4.68, "resistivity_times_mean_free_path_along_best_axis_1e-16_ohm_m2": 20.3, "resistivity_times_mean_free_path_along_worst_axis_1e-16_ohm_m2": 22.9}, "structure": {"cell": {"a": 4.513, "c": 9.653}, "sites": [["Y", "1a", 0, 0, 0], ["Pd", "1b", 0, 0, 0.5], ["In", "2h", 0.5, 0.5, 0.1403], ["In", "4i", 0, 0.5, 0.3345]], "relaxed_in": "r²SCAN", "starting_structure": "a guess, made by putting other elements into a known structure and scaling its cell"}, "ground_state": {"method": "r²SCAN", "program": "dft", "energy_above_hull_meV_per_atom": 146, "magnetic_order": "none"}, "notes_on_the_results": {"notes": ["The plasma frequency is 4.68 eV in the ab plane and 3.93 along c, with a root mean square of 4.44. On their own k-mesh, these sums have 0.31 states per eV and atom at the Fermi level.", "The resistivity times λ is 20.3 × 10⁻¹⁶ Ω m² in the ab plane and 22.9 along c, with a harmonic mean of 21.1."]}, "run_times": {"this_property": ["r²SCAN single point with band energies, 2 runs (8 atoms, 216 k-points): 12 s (bands at 50 k-points) and 18 s (bands at 115 k-points) on 4 vCPUs (AMD EPYC).", "r²SCAN single point with band energies, 5 runs (8 atoms, 216 k-points): from 14 s (bands at 264 k-points) to 20 s (bands at 320 k-points) on 16 vCPUs (AMD EPYC), summing to 78 s.", "BoltzTraP2, band interpolation and Boltzmann transport, 4 runs (8 atoms): from 7 s (5 bands, 50 irreducible k-points) to 11 s (6 bands, 660 irreducible k-points) on 4 vCPUs (AMD EPYC), summing to 37 s.", "Together these used 25 vCPU-minutes."]}}